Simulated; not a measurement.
{"material": "P-3m1 Pr₂O₃(0001) on R-3m GeSb₂Te₄(0001)", "family": "junctions of semiconductors and insulators", "design": {"substrate": "GeSb2Te4", "film": "Pr2O3", "fit": 1}, "method": "One abrupt interface between two stoichiometric slabs in vacuum, at 0 K, with the film strained to the substrate. Indices are on the axes of each space group's standard setting. Each crystal was relaxed beforehand in r²SCAN+rVV10 in VASP. The learned potential PET-MAD ranked its faces and endings, and with D3 chose the arrangement, and but for magnetic metals and some other magnets set the film's thinning and inner displacements and each slab's far face, which DFT holds as they are. r²SCAN+rVV10 in our DFT code (PAW, 480 eV, dipole correction) relaxed up to 6 Å on each side of the interface, and the same atoms of each slab alone, for up to three pairs of endings. The values are those of the pair with the highest work of separation less the cost of its two cuts, which is the potential's less what the bare slabs gain in DFT. Band edges are those of the unstrained bulk crystals in HSE06, plus any spin–orbit shift, lined up by the atoms' potentials in each slab's middle, and followed to the interface along any field there. The spin–orbit shifts of GeSb₂Te₄ are HSE06's own, on that build. They're how far the whole zone's edges move, against the mean potential, when the coupling is turned on. The spin–orbit shifts of Pr₂O₃ are from r²SCAN in VASP.", "check_against_measurements": {"summary": "The valence offsets were compared with published measurements on 103 pairs, whatever face was measured, and the conduction offsets on 40, many of them derived from measured gaps. They were 0.91 and 0.93 eV off (root mean square). Half of the valence offsets were within 0.38 eV, but 19 missed by over 1 eV, and the worst by 3.9 eV. Sorted afterwards, those with a face that is said to be made neutral by a partly filled plane, or with a warning of a field, did no better than predicting no change, and those with a gap of over 6 eV were about 1.2 eV off. The work and the dipole are unchecked. About a fifth of the library was added after this comparison: most of its magnets, ordered alloys and semimetals, every crystal of over 24 atoms, and those with Pr, Nd or a noble gas.", "properties": {"valence offset": {"bar": "missed, with a mean error in a change of 0.92 eV, against a bar of 0.35 and 1.76 for predicting no change", "least_change_taken_as_resolved": "0.95 eV"}, "conduction offset": {"bar": "missed, with a mean error in a change of 0.70 eV, against a bar of 0.35 and 1.42 for predicting no change", "least_change_taken_as_resolved": "0.95 eV"}}}, "known_limit": "Our DFT code often warns that a k-mesh, which is shifted off Γ, lacks the crystal's symmetry. For 107 bulk crystals with that warning, the HSE06 gaps were within 0.1 eV of VASP's. Its effect on the slabs is untested.", "warnings": ["The 4f electrons of Pr are held in the core, as for a trivalent atom, by pslibrary's PAW files with an added f projector that was set by agreement with VASP.", "GeSb₂Te₄ is a small ordered cell, which stands for a crystal whose mixed atoms are usually disordered. Its gap and band edges may differ from a random one's by a few tenths of an eV.", "In real Pr₂O₃, 4f levels can lie inside this gap, which may then be narrower by over 1 eV, with a higher valence edge, and neither code has them.", "Nothing tests how far the two crystals would react in time, or whether this interface could be grown. Other faces, endings or oxygen contents can give very different values."], "caution": "Some of these results are doubtful; see the notes after them.", "substrate": {"formula": "GeSb2Te4", "space_group": "R-3m", "lattice_lengths_A": [4.26, 4.26, 41.25], "face": "(0001)", "cells_in_the_ending": 1, "outer_planes_before_relaxing": "Te, Sb at 1.7 Å", "on_the_relaxed_bare_face": "each element's outermost atom lies at a depth of 0.0 Å for Te, 1.7 Å for Sb and 5.4 Å for Ge", "hse06_gap_eV": 0.12, "r2scan_rvv10_gap_without_spin_orbit_coupling_eV": 0.31, "spin_orbit_coupling_included": true, "bare_ionisation_energy_eV": 4.57, "bare_electron_affinity_eV": 4.44}, "film": {"formula": "Pr2O3", "space_group": "P-3m1", "lattice_lengths_A": null, "face": "(0001)", "cells_in_the_ending": 1, "outer_planes_before_relaxing": "O, Pr at 0.6 Å, O at 2.1 Å", "on_the_relaxed_bare_face": "each element's outermost atom lies at a depth of 0.0 Å for O and 0.8 Å for Pr", "note": "The lattice lengths are the unstrained crystal's, and the bare levels the strained film's.", "hse06_gap_eV": 5.2, "r2scan_rvv10_gap_without_spin_orbit_coupling_eV": 4.14, "spin_orbit_coupling_included": true, "bare_ionisation_energy_eV": 7.24, "bare_electron_affinity_eV": 2.05}, "fit": null, "values": {"valence_offset_eV": -2.68, "conduction_offset_eV": 2.39, "work_of_separation_J_per_m2": 0.29, "shortest_distance_across_A": 3.23, "interface_dipole_eV": -0.01, "alignment": "straddling (type I), with the lower conduction edge in GeSb₂Te₄ and the higher valence edge in GeSb₂Te₄"}, "standard_errors": {}, "definitions": {"valence_offset_eV": "The film's valence edge less the substrate's.", "conduction_offset_eV": "The film's conduction edge less the substrate's.", "work_of_separation_J_per_m2": "The energy to part the interface into two relaxed slabs, with the film still strained.", "shortest_distance_across_A": "The shortest distance between an atom of the substrate and one of the film.", "interface_dipole_eV": "How far joining raises the film's levels against the substrate's, from where a common vacuum level puts them."}, "search": ["the learned potential PET-MAD, with D3's dispersion, relaxed 32 placings, and has a work of separation of 0.39 J/m² for this one", "GeSb₂Te₄ ends, before relaxing and in one cell of its face, in Te, Sb at 1.7 Å", "Pr₂O₃ ends, before relaxing and in one cell of its face, in O, Pr at 0.6 Å, O at 2.1 Å", "the potential has no spin, and was given La in place of Pr"], "other_endings": [], "bonding": "shortest distance across 3.23 Å (O–Te, the film's atom first); contacts within 1.17 times their covalent radii and 0.7 Å of both atoms' shortest: Pr–Te 4.2 per nm² at 3.88–3.92 Å", "structure": {"cell_A": [[0.0, 7.378, 0.0], [-6.39, -3.689, 0.0], [0.0, 0.0, 60.48]], "symbols": "Te Sb Te Ge Te Sb Te Te Sb Te Ge Te Sb Te Te Sb Te Ge Te Sb Te Te Sb Te Ge Te Sb Te Te Sb Te Ge Te Sb Te Te Sb Te Ge Te Sb Te O Pr O Pr O O Pr O Pr O O Pr O Pr O O Pr O Pr O O Pr O Pr O O Pr O Pr O O Pr O Pr O O Pr O Pr O O Pr O Pr O O Pr O Pr O O Pr O Pr O O Pr O Pr O", "substrate_atoms": 42, "positions_from_the_learned_potential_A": [[-4.26, 2.46, 7.65], [-2.12, 1.23, 9.35], [-4.26, 0.0, 11.36], [-4.26, 2.46, 13.02], [-2.13, 1.23, 14.71], [-2.13, 3.69, 16.72], [-4.26, 2.46, 18.42], [-2.13, 1.23, 21.37], [-4.26, 0.0, 23.07], [-4.26, 2.46, 25.08], [-2.13, 1.23, 26.77], [-2.16, 3.69, 28.43], [-4.26, 2.46, 30.4], [-2.06, 1.23, 32.13], [-6.39, -1.23, 7.65], [-4.25, 4.92, 9.35], [-6.39, -3.69, 11.36], [-6.39, -1.23, 13.02], [-4.26, 4.92, 14.71], [-4.26, -0.0, 16.72], [-6.39, -1.23, 18.42], [-4.26, -2.46, 21.37], [-6.39, -3.69, 23.07], [-6.39, -1.23, 25.08], [-4.26, -2.46, 26.77], [-4.24, 0.03, 28.43], [-0.0, 2.45, 30.46], [-4.31, -2.41, 32.14], [-2.13, 6.15, 7.65], [-6.38, 1.23, 9.35], [-2.13, 3.69, 11.36], [-2.13, 6.15, 13.02], [-0.0, 4.92, 14.71], [-0.0, 7.38, 16.72], [-2.13, 6.15, 18.42], [-0.0, 4.92, 21.37], [-2.13, 3.69, 23.07], [-2.13, -1.23, 25.08], [-0.0, 4.92, 26.77], [-6.38, 3.66, 28.44], [-2.13, 6.14, 30.44], [-0.03, 4.87, 32.13], [-4.19, 2.64, 52.83], [-3.12, 0.8, 52.04], [-5.25, 0.8, 50.41], [-4.19, 2.64, 48.81], [-3.12, 0.8, 48.03], [-4.19, 2.64, 46.25], [-3.12, 0.8, 45.5], [-5.25, 0.8, 43.91], [-4.19, 2.64, 42.33], [-3.13, 0.8, 41.58], [-4.19, 2.64, 39.79], [-3.13, 0.79, 39.01], [-5.26, 0.8, 37.42], [-4.19, 2.65, 35.84], [-3.19, 0.79, 35.06], [-4.19, -1.05, 52.83], [-3.12, 4.49, 52.04], [-5.25, -2.89, 50.41], [-4.19, -1.05, 48.81], [-3.12, 4.49, 48.03], [-4.19, -1.05, 46.25], [-3.12, 4.49, 45.5], [-5.25, -2.89, 43.91], [-4.19, -1.05, 42.33], [-3.13, 4.49, 41.58], [-4.19, -1.05, 39.8], [-3.12, 4.49, 39.01], [-5.25, -2.88, 37.42], [-4.2, -1.08, 35.78], [-3.08, 4.46, 35.05], [-0.99, 4.49, 52.83], [-6.32, -1.05, 52.04], [-2.05, 2.65, 50.41], [-1.0, 4.48, 48.81], [-6.32, -1.05, 48.03], [-1.0, 4.49, 46.25], [-6.32, -1.05, 45.5], [-2.06, 2.64, 43.91], [-1.0, 4.49, 42.33], [-6.32, -1.05, 41.58], [-1.0, 4.49, 39.8], [-6.32, -1.05, 39.01], [-2.05, 2.64, 37.43], [-0.96, 4.5, 35.77], [-6.32, -1.05, 35.01], [-0.99, 0.8, 52.83], [-6.32, 2.64, 52.04], [-2.05, -1.04, 50.41], [-1.0, 0.8, 48.81], [-6.32, 2.64, 48.03], [-1.0, 0.8, 46.25], [-6.32, 2.64, 45.5], [-2.06, -1.05, 43.91], [-1.0, 0.8, 42.33], [-6.32, 2.64, 41.58], [-1.0, 0.8, 39.81], [-6.33, 2.64, 39.02], [-2.05, -1.04, 37.42], [-1.03, 0.81, 35.76], [-6.3, 2.69, 35.03]], "relaxed_positions_A": [[-4.26, 2.46, 7.65], [-2.12, 1.23, 9.35], [-4.26, 0.0, 11.36], [-4.26, 2.46, 13.02], [-2.13, 1.23, 14.71], [-2.13, 3.69, 16.72], [-4.26, 2.46, 18.42], [-2.13, 1.23, 21.37], [-4.26, 0.0, 23.07], [-4.26, 2.46, 25.08], [-2.13, 1.23, 26.77], [-2.16, 3.7, 28.44], [-4.26, 2.47, 30.42], [-2.08, 1.25, 32.14], [-6.39, -1.23, 7.65], [-4.25, 4.92, 9.35], [-6.39, -3.69, 11.36], [-6.39, -1.23, 13.02], [-4.26, 4.92, 14.71], [-4.26, 0.0, 16.72], [-6.39, -1.23, 18.42], [-4.26, -2.46, 21.37], [-6.39, -3.69, 23.07], [-6.39, -1.23, 25.08], [-4.26, -2.46, 26.77], [-4.24, 0.02, 28.44], [-0.0, 2.46, 30.46], [-4.3, -2.42, 32.14], [-2.13, 6.15, 7.65], [-6.38, 1.23, 9.35], [-2.13, 3.69, 11.36], [-2.13, 6.15, 13.02], [0.0, 4.92, 14.71], [0.0, 7.38, 16.72], [-2.13, 6.15, 18.42], [0.0, 4.92, 21.37], [-2.13, 3.69, 23.07], [-2.13, -1.23, 25.08], [0.0, 4.92, 26.77], [-6.38, 3.67, 28.44], [-2.13, 6.15, 30.46], [-0.02, 4.88, 32.14], [-4.19, 2.64, 52.82], [-3.13, 0.8, 52.03], [-5.25, 0.8, 50.4], [-4.19, 2.64, 48.8], [-3.13, 0.79, 48.02], [-4.19, 2.64, 46.24], [-3.13, 0.79, 45.49], [-5.25, 0.79, 43.91], [-4.19, 2.64, 42.32], [-3.13, 0.79, 41.57], [-4.19, 2.64, 39.81], [-3.13, 0.79, 39.06], [-5.27, 0.79, 37.49], [-4.19, 2.64, 35.93], [-3.16, 0.78, 35.15], [-4.19, -1.05, 52.82], [-3.13, 4.48, 52.03], [-5.25, -2.89, 50.4], [-4.19, -1.05, 48.8], [-3.13, 4.48, 48.02], [-4.19, -1.05, 46.24], [-3.13, 4.48, 45.49], [-5.25, -2.9, 43.91], [-4.19, -1.05, 42.32], [-3.13, 4.48, 41.57], [-4.19, -1.05, 39.82], [-3.12, 4.48, 39.06], [-5.26, -2.89, 37.49], [-4.2, -1.07, 35.9], [-3.11, 4.46, 35.14], [-0.99, 4.48, 52.82], [-6.32, -1.05, 52.03], [-2.06, 2.64, 50.4], [-1.0, 4.48, 48.8], [-6.32, -1.05, 48.02], [-1.0, 4.48, 46.24], [-6.32, -1.05, 45.49], [-2.06, 2.64, 43.91], [-1.0, 4.48, 42.32], [-6.32, -1.05, 41.57], [-1.0, 4.48, 39.82], [-6.32, -1.05, 39.06], [-2.05, 2.63, 37.49], [-0.97, 4.49, 35.88], [-6.32, -1.06, 35.11], [-0.99, 0.8, 52.82], [-6.32, 2.64, 52.03], [-2.06, -1.05, 50.4], [-1.0, 0.79, 48.8], [-6.32, 2.64, 48.02], [-1.0, 0.79, 46.24], [-6.32, 2.64, 45.49], [-2.06, -1.05, 43.91], [-1.0, 0.79, 42.32], [-6.32, 2.64, 41.57], [-1.0, 0.79, 39.82], [-6.33, 2.64, 39.06], [-2.06, -1.05, 37.49], [-1.01, 0.8, 35.88], [-6.31, 2.67, 35.13]], "largest_force_eV_per_A": 0.025}, "notes_on_the_results": {"warnings": ["Spin–orbit coupling may close or invert GeSb₂Te₄'s gap, so its edges may be out by a few tenths of an eV.", "In the slab of Pr₂O₃, the elements' potentials have shifted from the bulk's by amounts that differ by 0.45 eV, and their mean places its edges.", "The comparison with measurements had no search of the whole zone, and took every spin–orbit shift from r²SCAN, so it doesn't test how the edges of GeSb₂Te₄ are found here."], "why_null": "Values of lattice_lengths_A and fit that aren't known to be sound are left out."}, "run_times": ["structure search with the learned potential PET-MAD and D3 (102 atoms): 77 s on 16 vCPUs (Intel Xeon).", "r²SCAN+rVV10 potentials and edges of a bulk crystal in our DFT code, 2 runs (5 to 7 atoms): 10 to 18 s each on 16 vCPUs (Intel Xeon).", "HSE06 band edges of a bulk crystal in our DFT code (7 atoms): 31 s on 16 vCPUs (AMD EPYC).", "HSE06 band edges of a bulk crystal in our DFT code (5 atoms): 28 s on 16 vCPUs (Intel Xeon).", "r²SCAN+rVV10 relaxation of a slab in our DFT code, 3 runs (42 to 102 atoms): 98 to 864 s each on 16 vCPUs (Intel Xeon).", "r²SCAN+rVV10 single point of a slab in our DFT code, 3 runs (42 to 102 atoms): 50 to 214 s each on 16 vCPUs (Intel Xeon).", "HSE06 band edges of GeSb₂Te₄, at listed points and over the zone, in our DFT code (7 atoms): 35 s on 16 vCPUs (Intel Xeon).", "HSE06 band edges of GeSb₂Te₄ over the zone, without and with spin–orbit coupling, each started from r²SCAN, in our DFT code (7 atoms): 131 s on 16 vCPUs (Intel Xeon).", "HSE06 band edges of Pr₂O₃, at listed points and over the zone, in our DFT code (5 atoms): 11 s on 16 vCPUs (AMD EPYC)."]}